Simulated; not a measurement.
{"material": "P3₁21 Te(10-10) on Pnnm Bi₂O₂S(021)", "family": "junctions of semiconductors and insulators", "design": {"substrate": "Bi2O2S", "film": "Te", "fit": 1}, "method": "One abrupt interface between two stoichiometric slabs in vacuum, at 0 K, with the film strained to the substrate. Indices are on the axes of each space group's standard setting. Each crystal was relaxed beforehand in r²SCAN+rVV10 in VASP. The learned potential PET-MAD ranked its faces and endings, and with D3 chose the arrangement, and but for magnetic metals and some other magnets set the film's thinning and inner displacements and each slab's far face, which DFT holds as they are. r²SCAN+rVV10 in our DFT code (PAW, 480 eV, dipole correction) relaxed up to 6 Å on each side of the interface, and the same atoms of each slab alone, for up to three pairs of endings. The values are those of the pair with the highest work of separation less the cost of its two cuts, which is the potential's less what the bare slabs gain in DFT. Band edges are those of the unstrained bulk crystals in HSE06, plus any spin–orbit shift, lined up by the atoms' potentials in each slab's middle, and followed to the interface along any field there. The spin–orbit shifts of Bi₂O₂S and Te are HSE06's own, on that build. They're how far the whole zone's edges move, against the mean potential, when the coupling is turned on.", "check_against_measurements": {"summary": "The valence offsets were compared with published measurements on 103 pairs, whatever face was measured, and the conduction offsets on 40, many of them derived from measured gaps. They were 0.91 and 0.93 eV off (root mean square). Half of the valence offsets were within 0.38 eV, but 19 missed by over 1 eV, and the worst by 3.9 eV. Sorted afterwards, those with a face that is said to be made neutral by a partly filled plane, or with a warning of a field, did no better than predicting no change, and those with a gap of over 6 eV were about 1.2 eV off. The work and the dipole are unchecked. About a fifth of the library was added after this comparison: most of its magnets, ordered alloys and semimetals, every crystal of over 24 atoms, and those with Pr, Nd or a noble gas.", "properties": {"valence offset": {"bar": "missed, with a mean error in a change of 0.92 eV, against a bar of 0.35 and 1.76 for predicting no change", "least_change_taken_as_resolved": "0.95 eV"}, "conduction offset": {"bar": "missed, with a mean error in a change of 0.70 eV, against a bar of 0.35 and 1.42 for predicting no change", "least_change_taken_as_resolved": "0.95 eV"}}}, "warnings": ["Nothing tests how far the two crystals would react in time, or whether this interface could be grown. Other faces, endings or oxygen contents can give very different values."], "caution": "Some of these results are doubtful; see the notes after them.", "substrate": {"formula": "Bi2O2S", "space_group": "Pnnm", "lattice_lengths_A": [3.871, 11.922, 3.836], "face": "(021)", "cells_in_the_ending": 1, "outer_planes_before_relaxing": "Bi, O₂S at 0.7 Å, Bi₂ at 1.5 Å, O₂S at 2.3 Å (the cut goes through a plane of Bi₂, and leaves it partly filled, with Bi)", "on_the_relaxed_bare_face": "each element's outermost atom lies at a depth of 0.0 Å for Bi, 0.4 Å for O and 0.6 Å for S", "hse06_gap_eV": 1.23, "r2scan_rvv10_gap_without_spin_orbit_coupling_eV": 1.17, "spin_orbit_coupling_included": true, "bare_ionisation_energy_eV": 5.45, "bare_electron_affinity_eV": 4.22}, "film": {"formula": "Te", "space_group": "P3_121", "lattice_lengths_A": [4.467, 4.467, 5.95], "face": "(10-10)", "cells_in_the_ending": 1, "outer_planes_before_relaxing": "Te, Te at 1.0 Å, Te at 2.1 Å", "note": "The lattice lengths are the unstrained crystal's, and the bare levels the strained film's.", "hse06_gap_eV": 0.36, "r2scan_rvv10_gap_without_spin_orbit_coupling_eV": 0.34, "spin_orbit_coupling_included": true, "bare_ionisation_energy_eV": 4.56, "bare_electron_affinity_eV": 4.2}, "fit": "4 cells of Te(10-10) on 2 of Bi₂O₂S(021), with [1-21-3] along [100], in 109.7 Å² and 212 atoms; the film is strained by +4.5% and −1.2% in the plane and −1.1% along its normal", "values": {"valence_offset_eV": 1.12, "conduction_offset_eV": 0.25, "work_of_separation_J_per_m2": 0.29, "shortest_distance_across_A": 3.04, "interface_dipole_eV": 0.23, "alignment": "staggered (type II), with the lower conduction edge in Bi₂O₂S and the higher valence edge in Te"}, "standard_errors": {}, "definitions": {"valence_offset_eV": "The film's valence edge less the substrate's.", "conduction_offset_eV": "The film's conduction edge less the substrate's.", "work_of_separation_J_per_m2": "The energy to part the interface into two relaxed slabs, with the film still strained.", "shortest_distance_across_A": "The shortest distance between an atom of the substrate and one of the film.", "interface_dipole_eV": "How far joining raises the film's levels against the substrate's, from where a common vacuum level puts them."}, "search": ["the learned potential PET-MAD, with D3's dispersion, relaxed 32 placings, and has a work of separation of 0.28 J/m² for this one", "Bi₂O₂S ends, before relaxing and in one cell of its face, in Bi, O₂S at 0.7 Å, Bi₂ at 1.5 Å, O₂S at 2.3 Å (the cut goes through a plane of Bi₂, and leaves it partly filled, with Bi)", "Te ends, before relaxing and in one cell of its face, in Te, Te at 1.0 Å, Te at 2.1 Å", "Te is chiral, and the search may have laid it in either hand"], "other_endings": [], "bonding": "shortest distance across 3.04 Å (Te–O, the film's atom first); contacts within 1.17 times their covalent radii and 0.7 Å of both atoms' shortest: none", "structure": {"cell_A": [[-7.741, 0.0, 0.0], [-3.871, -14.176, 0.0], [0.0, 0.0, 60.48]], "symbols": "Bi O S O Bi Bi O S O Bi Bi O S O Bi Bi O S O Bi Bi O S O Bi Bi O S O Bi Bi O S O Bi Bi O S O Bi Bi O S O Bi Bi O S O Bi Bi O S O Bi Bi O S O Bi Bi O S O Bi Bi O S O Bi Bi O S O Bi Bi O S O Bi Bi O S O Bi Bi O S O Bi Bi O S O Bi Bi O S O Bi Bi O S O Bi Bi O S O Bi Bi O S O Bi Bi O S O Bi Bi O S O Bi Bi O S O Bi Bi O S O Bi Bi O S O Bi Te Te Te Te Te Te Te Te Te Te Te Te Te Te Te Te Te Te Te Te Te Te Te Te Te Te Te Te Te Te Te Te Te Te Te Te Te Te Te Te Te Te Te Te Te Te Te Te Te Te Te Te Te Te Te Te Te Te Te Te Te Te Te Te Te Te Te Te Te Te Te Te", "substrate_atoms": 140, "positions_from_the_learned_potential_A": [[-7.71, -8.49, 7.46], [-5.61, -9.76, 7.87], [-5.57, -6.52, 8.1], [-6.05, -2.79, 8.17], [-4.36, -3.85, 8.88], [-6.05, -0.73, 9.07], [-4.09, -1.71, 9.69], [-7.7, -12.39, 9.77], [-7.56, -8.88, 9.57], [-5.59, -10.18, 9.97], [-7.47, -6.89, 10.67], [-5.57, -7.88, 11.34], [-5.66, -4.3, 11.24], [-6.02, -0.78, 11.27], [-4.16, -1.76, 12.03], [-6.24, -12.68, 12.24], [-4.09, -13.91, 12.93], [-7.74, -10.38, 12.93], [-7.52, -6.84, 12.94], [-5.49, -7.9, 13.62], [-7.43, -4.73, 13.86], [-5.58, -5.79, 14.54], [-5.81, -2.25, 14.54], [-6.03, -12.89, 14.55], [-4.18, -13.95, 15.23], [-6.12, -10.78, 15.47], [-4.09, -11.84, 16.15], [-7.74, -8.3, 16.16], [-7.52, -4.77, 16.16], [-5.49, -5.83, 16.85], [-7.43, -2.65, 17.08], [-5.58, -3.71, 17.76], [-5.81, -0.18, 17.77], [-6.03, -10.82, 17.77], [-4.18, -11.88, 18.46], [-6.12, -8.7, 18.69], [-4.09, -9.76, 19.38], [-7.74, -6.23, 19.38], [-7.52, -2.69, 19.39], [-5.49, -3.75, 20.07], [-7.43, -0.57, 20.31], [-5.58, -1.64, 20.99], [-5.81, -12.28, 21.0], [-6.03, -8.74, 21.0], [-4.18, -9.8, 21.68], [-6.12, -6.62, 21.92], [-4.09, -7.69, 22.6], [-7.74, -4.15, 22.61], [-7.52, -0.62, 22.61], [-5.49, -1.68, 23.3], [-7.43, -12.68, 23.53], [-5.58, -13.75, 24.18], [-5.84, -10.15, 24.12], [-6.01, -6.69, 24.2], [-4.25, -7.89, 24.9], [-6.06, -4.66, 25.12], [-4.07, -5.65, 25.86], [-7.51, -2.1, 25.92], [-7.51, -12.68, 25.81], [-5.55, -13.74, 26.48], [-7.5, -10.52, 26.99], [-5.61, -11.67, 27.45], [-5.83, -8.12, 27.31], [-6.0, -4.73, 27.45], [-4.09, -5.82, 28.06], [-6.25, -2.66, 28.31], [-4.09, -3.7, 29.01], [-7.49, -14.05, 29.01], [-7.57, -10.82, 29.11], [-5.79, -12.07, 29.63], [-3.84, -8.49, 7.46], [-9.48, -9.76, 7.87], [-9.45, -6.52, 8.1], [-2.17, -2.79, 8.17], [-8.23, -3.85, 8.88], [-2.18, -0.73, 9.07], [-7.97, -1.71, 9.69], [-3.83, -12.39, 9.77], [-3.69, -8.88, 9.57], [-9.46, -10.18, 9.97], [-3.6, -6.89, 10.67], [-9.45, -7.88, 11.34], [-1.79, -4.3, 11.24], [-2.15, -0.78, 11.27], [-8.03, -1.76, 12.03], [-10.11, -12.68, 12.24], [-7.96, -13.91, 12.93], [-3.87, -10.38, 12.93], [-3.65, -6.84, 12.94], [-9.36, -7.9, 13.62], [-3.56, -4.73, 13.86], [-1.71, -5.79, 14.54], [-1.94, -2.25, 14.54], [-9.9, -12.89, 14.55], [-8.06, -13.95, 15.23], [-9.99, -10.78, 15.47], [-7.96, -11.84, 16.15], [-3.87, -8.3, 16.16], [-3.65, -4.77, 16.16], [-1.62, -5.83, 16.85], [-3.56, -2.65, 17.08], [-1.71, -3.71, 17.76], [-1.94, -0.18, 17.77], [-9.9, -10.82, 17.77], [-8.06, -11.88, 18.46], [-9.99, -8.7, 18.69], [-7.96, -9.76, 19.38], [-3.87, -6.23, 19.38], [-3.65, -2.69, 19.39], [-1.62, -3.75, 20.07], [-3.56, -0.57, 20.31], [-1.71, -1.64, 20.99], [-9.68, -12.28, 21.0], [-9.9, -8.74, 21.0], [-8.06, -9.8, 21.68], [-2.25, -6.62, 21.92], [-7.96, -7.69, 22.6], [-3.87, -4.15, 22.61], [-3.65, -0.62, 22.61], [-1.62, -1.68, 23.3], [-3.56, -12.68, 23.53], [-9.44, -13.75, 24.18], [-9.7, -10.15, 24.14], [-2.13, -6.68, 24.2], [-8.12, -7.88, 24.9], [-2.2, -4.66, 25.12], [-7.93, -5.64, 25.87], [-3.65, -2.11, 25.93], [-3.63, -12.73, 25.79], [-9.45, -13.74, 26.48], [-3.64, -10.42, 27.11], [-9.5, -11.69, 27.47], [-9.73, -8.08, 27.33], [-2.14, -4.74, 27.45], [-7.95, -5.78, 28.06], [-2.37, -2.67, 28.34], [-7.97, -3.69, 28.99], [-11.34, -14.03, 28.91], [-3.63, -10.77, 29.19], [-9.6, -12.02, 29.63], [-6.26, -6.6, 53.02], [-6.81, -9.17, 52.13], [-9.44, -9.02, 51.04], [-4.68, -8.54, 49.16], [-8.05, -7.61, 48.14], [-7.83, -10.97, 47.18], [-6.07, -6.81, 45.39], [-6.6, -9.38, 44.32], [-9.28, -9.2, 43.36], [-4.62, -8.58, 41.56], [-8.05, -7.61, 40.49], [-7.83, -10.97, 39.53], [-6.07, -6.81, 37.74], [-6.6, -9.38, 36.66], [-9.25, -9.26, 35.7], [-4.42, -8.64, 33.82], [-7.87, -7.69, 32.68], [-7.58, -11.12, 32.33], [-1.42, -3.06, 53.02], [-1.97, -5.62, 52.13], [-4.6, -5.48, 51.04], [-7.59, -5.0, 49.16], [-3.21, -4.07, 48.14], [-2.99, -7.42, 47.18], [-1.23, -3.27, 45.39], [-1.76, -5.84, 44.32], [-4.44, -5.65, 43.36], [-7.52, -5.04, 41.56], [-3.21, -4.07, 40.49], [-2.99, -7.42, 39.53], [-1.23, -3.27, 37.74], [-1.76, -5.84, 36.66], [-4.41, -5.69, 35.68], [-7.41, -5.05, 33.59], [-3.04, -4.28, 32.6], [-2.7, -7.9, 31.69], [-8.19, -13.69, 53.02], [-4.87, -2.08, 52.13], [-7.51, -1.93, 51.04], [-2.75, -1.46, 49.16], [-6.11, -0.52, 48.14], [-5.89, -3.88, 47.18], [-8.01, -13.9, 45.39], [-4.66, -2.3, 44.32], [-7.34, -2.11, 43.36], [-2.68, -1.49, 41.56], [-6.11, -0.52, 40.49], [-5.89, -3.88, 39.53], [-8.01, -13.9, 37.74], [-4.66, -2.3, 36.66], [-7.32, -2.16, 35.7], [-2.59, -1.72, 33.73], [-5.99, -0.78, 32.69], [-5.64, -4.23, 31.55], [-3.36, -10.14, 53.02], [-3.9, -12.71, 52.13], [-6.54, -12.57, 51.04], [-9.52, -12.09, 49.16], [-5.14, -11.16, 48.14], [-1.05, -0.34, 47.18], [-3.17, -10.35, 45.39], [-3.69, -12.93, 44.32], [-6.38, -12.74, 43.36], [-9.46, -12.13, 41.56], [-5.14, -11.16, 40.49], [-1.05, -0.34, 39.53], [-3.17, -10.35, 37.74], [-3.69, -12.93, 36.66], [-6.34, -12.85, 35.71], [-9.39, -12.46, 34.01], [-4.84, -11.32, 33.03], [-0.88, -0.75, 31.68]], "relaxed_positions_A": [[-7.71, -8.49, 7.46], [-5.61, -9.76, 7.87], [-5.57, -6.52, 8.1], [-6.05, -2.79, 8.17], [-4.36, -3.85, 8.88], [-6.05, -0.73, 9.07], [-4.09, -1.71, 9.69], [-7.7, -12.39, 9.77], [-7.56, -8.88, 9.57], [-5.59, -10.18, 9.97], [-7.47, -6.89, 10.67], [-5.57, -7.88, 11.34], [-5.66, -4.3, 11.24], [-6.02, -0.78, 11.27], [-4.16, -1.76, 12.03], [-6.24, -12.68, 12.24], [-4.09, -13.91, 12.93], [-7.74, -10.38, 12.93], [-7.52, -6.84, 12.94], [-5.49, -7.9, 13.62], [-7.43, -4.73, 13.86], [-5.58, -5.79, 14.54], [-5.81, -2.25, 14.54], [-6.03, -12.89, 14.55], [-4.18, -13.95, 15.23], [-6.12, -10.78, 15.47], [-4.09, -11.84, 16.15], [-7.74, -8.3, 16.16], [-7.52, -4.77, 16.16], [-5.49, -5.83, 16.85], [-7.43, -2.65, 17.08], [-5.58, -3.71, 17.76], [-5.81, -0.18, 17.77], [-6.03, -10.82, 17.77], [-4.18, -11.88, 18.46], [-6.12, -8.7, 18.69], [-4.09, -9.76, 19.38], [-7.74, -6.23, 19.38], [-7.52, -2.69, 19.39], [-5.49, -3.75, 20.07], [-7.43, -0.57, 20.31], [-5.58, -1.64, 20.99], [-5.81, -12.28, 21.0], [-6.03, -8.74, 21.0], [-4.18, -9.8, 21.68], [-6.12, -6.62, 21.92], [-4.09, -7.69, 22.6], [-7.74, -4.15, 22.61], [-7.52, -0.62, 22.61], [-5.49, -1.68, 23.3], [-7.43, -12.68, 23.53], [-5.58, -13.75, 24.19], [-5.84, -10.13, 24.14], [-6.02, -6.68, 24.21], [-4.26, -7.9, 24.89], [-6.08, -4.67, 25.12], [-4.06, -5.64, 25.89], [-7.56, -2.1, 25.95], [-7.51, -12.69, 25.81], [-5.54, -13.71, 26.46], [-7.48, -10.48, 27.04], [-5.61, -11.66, 27.47], [-5.82, -8.12, 27.35], [-6.0, -4.72, 27.47], [-4.09, -5.79, 28.07], [-6.24, -2.64, 28.29], [-4.09, -3.67, 29.05], [-7.51, -14.02, 29.07], [-7.54, -10.79, 29.15], [-5.74, -12.04, 29.62], [-3.84, -8.49, 7.46], [-9.48, -9.76, 7.87], [-9.45, -6.52, 8.1], [-2.17, -2.79, 8.17], [-8.23, -3.85, 8.88], [-2.18, -0.73, 9.07], [-7.97, -1.71, 9.69], [-3.83, -12.39, 9.77], [-3.69, -8.88, 9.57], [-9.46, -10.18, 9.97], [-3.6, -6.89, 10.67], [-9.45, -7.88, 11.34], [-1.79, -4.3, 11.24], [-2.15, -0.78, 11.27], [-8.03, -1.76, 12.03], [-10.11, -12.68, 12.24], [-7.96, -13.91, 12.93], [-3.87, -10.38, 12.93], [-3.65, -6.84, 12.94], [-9.36, -7.9, 13.62], [-3.56, -4.73, 13.86], [-1.71, -5.79, 14.54], [-1.94, -2.25, 14.54], [-9.9, -12.89, 14.55], [-8.06, -13.95, 15.23], [-9.99, -10.78, 15.47], [-7.96, -11.84, 16.15], [-3.87, -8.3, 16.16], [-3.65, -4.77, 16.16], [-1.62, -5.83, 16.85], [-3.56, -2.65, 17.08], [-1.71, -3.71, 17.76], [-1.94, -0.18, 17.77], [-9.9, -10.82, 17.77], [-8.06, -11.88, 18.46], [-9.99, -8.7, 18.69], [-7.96, -9.76, 19.38], [-3.87, -6.23, 19.38], [-3.65, -2.69, 19.39], [-1.62, -3.75, 20.07], [-3.56, -0.57, 20.31], [-1.71, -1.64, 20.99], [-9.68, -12.28, 21.0], [-9.9, -8.74, 21.0], [-8.06, -9.8, 21.68], [-2.25, -6.62, 21.92], [-7.96, -7.69, 22.6], [-3.87, -4.15, 22.61], [-3.65, -0.62, 22.61], [-1.62, -1.68, 23.3], [-3.56, -12.68, 23.53], [-9.44, -13.75, 24.18], [-9.7, -10.13, 24.15], [-2.13, -6.67, 24.21], [-8.13, -7.88, 24.88], [-2.21, -4.66, 25.13], [-7.94, -5.63, 25.89], [-3.7, -2.11, 25.98], [-3.63, -12.73, 25.79], [-9.43, -13.71, 26.46], [-3.61, -10.38, 27.14], [-9.48, -11.67, 27.5], [-9.73, -8.08, 27.37], [-2.14, -4.71, 27.48], [-7.95, -5.74, 28.08], [-2.39, -2.65, 28.34], [-7.95, -3.67, 29.01], [-11.36, -14.01, 28.97], [-3.63, -10.76, 29.22], [-9.56, -12.03, 29.65], [-6.26, -6.66, 53.0], [-6.81, -9.23, 52.11], [-9.44, -9.08, 51.02], [-4.69, -8.61, 49.14], [-8.05, -7.67, 48.12], [-7.83, -11.03, 47.16], [-6.07, -6.87, 45.36], [-6.6, -9.45, 44.29], [-9.28, -9.26, 43.33], [-4.62, -8.64, 41.54], [-8.05, -7.67, 40.47], [-7.83, -11.03, 39.51], [-6.07, -6.87, 37.71], [-6.6, -9.45, 36.64], [-9.26, -9.28, 35.7], [-4.41, -8.66, 33.82], [-7.86, -7.74, 32.75], [-7.6, -11.11, 32.32], [-1.42, -3.12, 53.0], [-1.97, -5.68, 52.11], [-4.6, -5.54, 51.02], [-7.59, -5.06, 49.14], [-3.21, -4.13, 48.12], [-2.99, -7.49, 47.16], [-1.24, -3.33, 45.36], [-1.76, -5.9, 44.29], [-4.44, -5.71, 43.33], [-7.52, -5.1, 41.54], [-3.21, -4.13, 40.47], [-2.99, -7.49, 39.51], [-1.24, -3.33, 37.71], [-1.76, -5.9, 36.64], [-4.42, -5.73, 35.68], [-7.4, -5.07, 33.61], [-3.02, -4.31, 32.7], [-2.7, -7.93, 31.71], [-8.2, -13.75, 53.0], [-4.87, -2.14, 52.11], [-7.51, -2.0, 51.02], [-2.75, -1.52, 49.14], [-6.11, -0.59, 48.12], [-5.89, -3.94, 47.16], [-8.01, -13.96, 45.36], [-4.66, -2.36, 44.29], [-7.35, -2.17, 43.33], [-2.69, -1.55, 41.54], [-6.11, -0.59, 40.47], [-5.89, -3.94, 39.51], [-8.01, -13.96, 37.71], [-4.66, -2.36, 36.64], [-7.33, -2.2, 35.69], [-2.6, -1.71, 33.75], [-5.99, -0.76, 32.75], [-5.62, -4.23, 31.62], [-3.36, -10.2, 53.0], [-3.91, -12.77, 52.11], [-6.54, -12.63, 51.02], [-9.53, -12.15, 49.14], [-5.15, -11.22, 48.12], [-1.06, -0.4, 47.16], [-3.17, -10.42, 45.36], [-3.69, -12.99, 44.29], [-6.38, -12.8, 43.33], [-9.46, -12.19, 41.54], [-5.15, -11.22, 40.47], [-1.06, -0.4, 39.51], [-3.17, -10.42, 37.71], [-3.69, -12.99, 36.64], [-6.36, -12.87, 35.71], [-9.43, -12.38, 34.02], [-4.86, -11.36, 33.08], [-0.88, -0.74, 31.71]], "largest_force_eV_per_A": 0.046}, "notes_on_the_results": {"warnings": ["Bi₂O₂S's bare levels, and so the dipole, are those of its partly filled plane, and may be far from a real surface's. So may the line-up, where the crystals hardly bond.", "The comparison with measurements had no search of the whole zone, and took every spin–orbit shift from r²SCAN, so it doesn't test how the edges of Bi₂O₂S and Te are found here."]}, "run_times": ["structure search with the learned potential PET-MAD and D3 (212 atoms): 748 s on 16 vCPUs (AMD EPYC).", "r²SCAN+rVV10 potentials and edges of a bulk crystal in our DFT code, 2 runs (3 to 10 atoms): 4 to 5 s each on 16 vCPUs (AMD EPYC).", "HSE06 band edges of a bulk crystal in our DFT code, 2 runs (3 to 10 atoms): 7 to 12 s each on 16 vCPUs (AMD EPYC).", "r²SCAN+rVV10 relaxation of a slab in our DFT code, 3 runs (72 to 212 atoms): 108 to 1,160 s each on 16 vCPUs (AMD EPYC, Intel Xeon).", "r²SCAN+rVV10 single point of a slab in our DFT code (212 atoms): 331 s on 60 vCPUs (Intel Xeon).", "r²SCAN+rVV10 single point of a slab in our DFT code, 2 runs (72 to 140 atoms): 162 to 177 s each on 16 vCPUs (Intel Xeon).", "HSE06 band edges of Bi₂O₂S, at listed points and over the zone, in our DFT code (10 atoms): 16 s on 16 vCPUs (AMD EPYC).", "HSE06 band edges of Bi₂O₂S over the zone, without and with spin–orbit coupling, each started from r²SCAN, in our DFT code (10 atoms): 203 s on 16 vCPUs (Intel Xeon).", "HSE06 band edges of Te, at listed points and over the zone, in our DFT code (3 atoms): 18 s on 16 vCPUs (AMD EPYC).", "HSE06 band edges of Te over the zone, without and with spin–orbit coupling, each started from r²SCAN, in our DFT code (3 atoms): 130 s on 16 vCPUs (Intel Xeon)."]}